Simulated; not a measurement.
{"reaction": "SiH2I2 + H2O2 → SiH2IOOH + HI", "what": "Protolysis in the gas: the OOH of H2O2 takes the place of I on Si, and that leaves with its H.", "about": "One reaction of two uncharged molecules in the gas. The first is a precursor for atomic layer or chemical vapour deposition, a fragment of one or the product of its earlier exchanges, and the other a co-reactant, etchant, by-product or radical that it may meet. Such reactions run where doses overlap, and are only analogues of those on a surface. The reaction was listed by rule, so the same pair may react faster in another way, and its molecules may never have been made. Each is taken as a monomer, though some, such as BH3 and many of Al's, dimerise. Formulas show which atoms are joined, and no multiple bonds.", "method": {"program": "PySCF 2.15.1, in Gaussian basis sets with density fitting. Elements beyond Kr have scalar-relativistic core potentials, and lighter ones no relativity.", "search": "The learned potential OrbMol-v2 searched each molecule's shapes, conformers and spins. It sought the path from random guesses with the bonds half made, and by drawing the free molecules together, and followed each saddle down on both sides. Isomers of one complex are taken to interconvert freely.", "structures": "The lowest few forms of each molecule and the lowest path's saddles were relaxed in ωB97X-D3(BJ), in def2-TZVP with def2-SVP on C and H. So were that path's intermediates, and the reactants' complex and the deepest one where the potential binds them by over 34 kJ/mol, in one whole spin. That functional also gave the harmonic vibrations (by finite differences), the dipoles, the Mayer bond orders and the Hirshfeld charges, whose free atoms are spherical, spin-restricted Hartree–Fock ones.", "energies": "Single points on those structures in def2-TZVPD, with no counterpoise correction. ωB97M-V is the main method, and each molecule has the spin that is lowest in it. Open shells are unrestricted, and so is a singlet saddle, pair's complex or molecule with a partly filled d shell, where ωB97X-D3(BJ) finds that lower. Those states were tested for stability only in that functional, from which the others start. The d⁰ molecules of Cr, Ru and Os were tested too, unless a doubt says otherwise, but are taken as open shells only where all four functionals prefer that by 8 kJ/mol or more, since exact exchange favours it. Other singlet molecules are restricted and untested. r²SCAN has no exact exchange, and usually puts barriers too low. Spin–orbit coupling is left out, but for the levels of free O, OH and halogen atoms, which are from separate first-order PBE0 runs in our DFT code.", "CCSD(T)": "On restricted Hartree–Fock orbitals with a frozen core, in def2-TZVPP, plus MP2's change on going to def2-QZVPP. It isn't extrapolated to a complete basis. Transition metals' outer s and p shells, and the d shells of Ga to Br and In to I, are correlated in these valence bases with no counterpoise correction, which overbinds their saddles and complexes (by up to 26 kJ/mol, or 39%, in a few tests in MP2).", "thermal_terms": "Ideal gases at 1 bar, of rigid rotors with unscaled harmonic vibrations, each in one conformer. The entropy of modes under about 100 cm⁻¹ is damped by Grimme's formula. All the methods share these terms.", "rates": "Transition-state theory from the free reactants over each saddle, with Eckart's tunnelling. That is in series with their meeting, as hard spheres 5 Å across, and with the products' parting, by detailed balance with such a meeting (or for a single product, with its falling apart at kT/h). They're forward rates, in the limit of high pressure, with any complex in a steady state. An error of 10 kJ/mol changes one eightfold at 300 °C. The shared entropies' error can be tenfold too, and isn't in the spread."}, "known_errors": ["Against measurements on small molecules, ωB97M-V missed three of our five marks. Its reaction enthalpies are off by 7 kJ/mol on average (8%) in 27 cases with no transition metal, which passed, and by 20 (24%) in 14 with one, which missed. Its 16 rates of abstraction are off threefold on average, which passed. Its 12 other rates are off twentyfold, and their changes between like cases by 106%, which missed. The worst are its only two of transition metals: Ti(NMe2)4 with NH3 is ten million times too slow, for no known reason, and Fe(CO)4 with H2, which changes spin, 20,000 times too fast. Its 20 activation energies are off by 7 kJ/mol (42%), which missed. In that order CCSD(T), which lacks that Ti case, is off by 6%, 16%, elevenfold, eightfold and 21%. Four more cases have no calculated rate. Nearly all the rates are of silanes and germanes, and none is of Mo, W, Ru, Rh or Ir, nor of an exchange between centres, a silylation, an addition to an oxo or a transfer of O.", "In 47 random cases with a rate, most of them small, a separate search from other random starts gave one over ten times higher in 1 (2%), by 300,000 times, and over ten times lower in 2.", "DFT refines only the potential's lowest saddle for a stage, unless that fails. "], "molecules": {"SiH2I2": {"spin": "singlet", "reacting_bonds": ["Si–I 2.41 Å, order 1.18"], "charges_e": ["Si +0.24"], "dipole_D": 0.84, "symmetry_number": 2}, "H2O2": {"spin": "singlet", "reacting_bonds": ["H–O 0.97 Å, order 0.98"], "dipole_D": 1.85, "symmetry_number": 2}, "SiH2IOOH": {"spin": "singlet", "reacting_bonds": ["Si–O 1.67 Å, order 1.07; summed over that group's 2 donor atoms, 1.18"], "charges_e": ["Si +0.35"], "dipole_D": 0.47, "symmetry_number": 1}, "HI": {"spin": "singlet", "reacting_bonds": ["H–I 1.61 Å, order 0.99"], "dipole_D": 0.51, "symmetry_number": 1}}, "reaction_enthalpy_at_298_K_kJ_mol": {"ωB97M-V": -15.2, "PW6B95-D3(BJ)": -8.3, "PBE0-D3(BJ)": -1.4, "r²SCAN-D4": -14.9, "CCSD(T)": -13.1, "range": "13.8 kJ/mol, 130% of their mean size", "signs": "too near zero to tell"}, "of_which_zero_point_kJ_mol": -10.6, "reaction_entropy_at_298_K_J_mol_K": -8.7, "ωB97M-V_reaction_free_energy_at_1_bar_kJ_mol": {"100 °C": -12.0, "200 °C": -11.4, "300 °C": -10.9, "400 °C": -10.5}, "paths": [{"whole_spin": "singlet", "tries": 264, "path": "The lowest found. A lower one may exist.", "stages": [{"saddle_between": "the reactants' complex and the products' complex, by descents in DFT", "imaginary_mode_cm-1": "177i", "enthalpy_over_the_free_reactants_at_298_K_kJ_mol": {"ωB97M-V": 51.3, "PW6B95-D3(BJ)": 53.5, "PBE0-D3(BJ)": 46.7, "r²SCAN-D4": 36.3, "CCSD(T)": 56.4, "range": "20.1 kJ/mol, 41% of their mean size", "signs": "agree"}, "of_which_zero_point_kJ_mol": -3.8, "entropy_at_298_K_J_mol_K": -163.9, "parting": ["Si–I 3.01 Å, order 0.46", "H–O 1.10 Å, order 0.60"], "forming": ["Si–O 1.81 Å, order 0.75; summed over that group's 2 donor atoms, 0.81", "H–I 2.02 Å, order 0.42"], "charge_on_the_first_reactants_atoms_e": -0.16, "structure_Å": "I 0.00 0.00 0.00; Si 1.62 -0.89 1.64; H 2.37 -1.87 0.85; H 0.81 -1.20 2.81; I 3.89 -1.30 3.56; O 1.71 1.74 2.27; H 1.26 1.97 1.44; O 2.53 0.66 1.82; H 3.22 0.36 2.63"}]}], "rates": {"°C": [100, 200, 300, 400], "log10_rate_constant_cm3_per_molecule_and_s": {"ωB97M-V": [-22.2, -20.5, -19.3, -18.5], "PW6B95-D3(BJ)": [-22.5, -20.7, -19.5, -18.6], "PBE0-D3(BJ)": [-21.5, -19.9, -18.9, -18.1], "r²SCAN-D4": [-20.1, -18.8, -17.9, -17.3], "CCSD(T)": [-22.9, -21.0, -19.8, -18.9], "range": [2.8, 2.2, 1.9, 1.6]}, "ωB97M-V_log10_chance_per_collision": [-12.8, -11.1, -10.0, -9.2], "ωB97M-V_limited_at_300_°C_by": "a saddle", "ωB97M-V_tunnelling_factor_at_the_highest_saddle": [1.0, 1.0, 1.0, 1.0]}, "doubts": ["Some of these results are doubtful; see the notes after them."], "notes_on_the_results": {"doubts": ["On the potential the singlet saddle's descent towards the reactants stops in a strained form, about 45 kJ/mol over them. The way between the two wasn't sought, so the barrier may be higher."]}, "run_times": ["search over shapes, conformers and spins, with the learned potential OrbMol-v2, 4 runs (2 to 7 atoms): 7 to 14 s each on 4 vCPUs (AMD EPYC, Intel Xeon).", "ωB97X-D3(BJ) relaxations and vibrations, and single points in four functionals, in PySCF, 3 runs (2 to 5 atoms): 11 to 118 s each on 4 vCPUs (AMD EPYC).", "ωB97X-D3(BJ) relaxations and vibrations, and single points in four functionals, in PySCF (7 atoms): 178 s on 8 vCPUs (AMD EPYC).", "search for a reaction's path, with the learned potential OrbMol-v2, 2 runs (9 atoms): 203 to 205 s each on 16 vCPUs (AMD EPYC, Intel Xeon).", "ωB97X-D3(BJ) saddle search and vibrations, and single points in four functionals, in PySCF (9 atoms): 969 s on 8 vCPUs (Intel Xeon).", "CCSD(T) in a triple-zeta basis, and MP2 in that and a quadruple-zeta one, in PySCF (9 atoms): 719 s on 16 vCPUs (AMD EPYC).", "CCSD(T) in a triple-zeta basis, and MP2 in that and a quadruple-zeta one, in PySCF, 2 runs (5 to 7 atoms): 122 to 259 s each on 8 vCPUs (AMD EPYC).", "CCSD(T) in a triple-zeta basis, and MP2 in that and a quadruple-zeta one, in PySCF, 2 runs (2 to 4 atoms): 5 to 10 s each on 4 vCPUs (AMD EPYC)."]}